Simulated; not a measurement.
{"material": "Fd-3m LiZn(111) on Fm-3m MgS(100)", "family": "metals on semiconductors and insulators", "design": {"substrate": "MgS", "film": "LiZn", "fit": 1}, "method": "One abrupt interface between two stoichiometric slabs in vacuum, at 0 K, with the film strained to the substrate. Indices are on the axes of each space group's standard setting. Each crystal was relaxed beforehand in r²SCAN+rVV10 in VASP. The learned potential PET-MAD ranked its faces and endings, and with D3 chose the arrangement, and but for magnetic metals and some other magnets set the film's thinning and inner displacements and each slab's far face, which DFT holds as they are. r²SCAN+rVV10 in our DFT code (PAW, 480 eV, dipole correction) relaxed up to 6 Å on each side of the interface, and the same atoms of each slab alone, for up to three pairs of endings. The values are those of the pair with the highest work of separation less the cost of its two cuts, which is the potential's less what the bare slabs gain in DFT. Band edges are those of the unstrained bulk crystals in HSE06, plus any spin–orbit shift from r²SCAN in VASP, lined up by the atoms' potentials in each slab's middle, and followed to the interface along any field there.", "check_against_measurements": {"summary": "The barriers were compared with published measurements on 249 pairs, whatever face was measured and with a pair's two barriers related by its measured gap, and were 0.45 eV off for electrons and 0.53 for holes (root mean square), with the largest misses on wide gaps. Their differences between two substrates under one metal beat predicting none, though for electrons only narrowly without the gaps of over 5 eV, but those between two metals on one substrate didn't: they were 0.44 eV off against 0.38, though 70% of those measured at 0.2 eV or more had the right sign. The works were compared with those of 62 pairs, mostly from liquid drops on ceramics or glass and then raised by 28% (the median by which the solid metals' calculated surface energies exceed their liquids' measured surface tensions), and were 0.76 J/m² too high on average, most of all on nitrides, SiC and diamond, and their differences were worse than predicting none (1.04 against 0.54 J/m²). The dipole is unchecked. Where two metals' barriers were calculated to differ by 0.65 eV or more, the measured difference was typically a third of that, so a ranking of metals is the calculation's, and may not hold in real contacts. The 25 electron barriers that were calculated at 0.6 eV or less, with 1.5 eV or more for holes, were 0.5 eV too low on average. About a fifth of the library was added after this comparison: most of its magnets, ordered alloys and semimetals, every crystal of over 24 atoms, and those with Pr, Nd or a noble gas. Eleven electron barriers with those metals, seven of them Cr's, were then 0.77 eV off, or 0.43 without Cr on BN, which was 2.2 eV too low. Three more were stopped unfinished.", "properties": {"electron barrier": {"bar": "missed, with an error in a change of substrate of 0.63 eV, against a bar of 0.40 and 1.31 for predicting no change", "least_change_taken_as_resolved": "0.65 eV"}, "hole barrier": {"bar": "missed, with an error in a change of substrate of 0.80 eV, against a bar of 0.40 and 1.71 for predicting no change", "least_change_taken_as_resolved": "0.8 eV"}}, "failed": {"a barrier's change between two metals on one substrate": "an error of 0.44 eV, against a bar of 0.40 and 0.38 for predicting no change", "work of separation": "an error in a change of 1.04 J/m², against a bar of 0.45 and 0.54 for predicting no change"}}, "known_limit": "Against measurements of liquid metals on crystals with a gap, this method's works of separation did worse than predicting no change. They are those of ideal, clean faces, and can be many times the measured ones, above all on diamond, SiC and nitrides. Our DFT code often warns that a k-mesh, which is shifted off Γ, lacks the crystal's symmetry. For 107 bulk crystals with that warning, the HSE06 gaps were within 0.1 eV of VASP's. Its effect on the slabs is untested.", "warnings": ["Nothing tests how far the two crystals would react in time, or whether this interface could be grown. Other faces, endings or oxygen contents can give very different values."], "substrate": {"formula": "MgS", "space_group": "Fm-3m", "lattice_lengths_A": [5.18, 5.18, 5.18], "face": "(100)", "cells_in_the_ending": 1, "outer_planes_before_relaxing": "MgS, MgS at 2.6 Å", "on_the_relaxed_bare_face": "each element's outermost atom lies at a depth of 0.0 Å for S and 0.2 Å for Mg", "hse06_gap_eV": 3.83, "r2scan_rvv10_gap_without_spin_orbit_coupling_eV": 3.46, "spin_orbit_coupling_included": false, "bare_ionisation_energy_eV": 6.0, "bare_electron_affinity_eV": 2.16}, "film": {"formula": "LiZn", "space_group": "Fd-3m", "lattice_lengths_A": [6.076, 6.076, 6.076], "face": "(111)", "cells_in_the_ending": 1, "outer_planes_before_relaxing": "Li, Zn at 0.9 Å, Zn at 1.8 Å, Li at 2.6 Å", "on_the_relaxed_bare_face": "each element's outermost atom lies at a depth of 0.0 Å for Li and 1.2 Å for Zn", "note": "The lattice lengths are the unstrained crystal's, and the bare levels the strained film's.", "bare_work_function_eV": 3.0}, "fit": "5 cells of LiZn(111) on 6 of MgS(100), with [1-21] along [011], in 80.5 Å² and 164 atoms; the film is strained by +2.3% and −1.6% in the plane and +0.2% along its normal", "values": {"electron_barrier_eV": 0.83, "hole_barrier_eV": 3.01, "work_of_separation_J_per_m2": 0.59, "shortest_distance_across_A": 2.35, "interface_dipole_eV": 0.01}, "standard_errors": {}, "definitions": {"electron_barrier_eV": "The substrate's conduction edge less the Fermi level.", "hole_barrier_eV": "The Fermi level less the substrate's valence edge.", "work_of_separation_J_per_m2": "The energy to part the interface into two relaxed slabs, with the film still strained.", "shortest_distance_across_A": "The shortest distance between an atom of the substrate and one of the film.", "interface_dipole_eV": "How far joining raises the film's levels against the substrate's, from where a common vacuum level puts them."}, "search": ["the learned potential PET-MAD, with D3's dispersion, relaxed 32 placings, and has a work of separation of 0.82 J/m² for this one", "MgS ends, before relaxing and in one cell of its face, in MgS, MgS at 2.6 Å", "LiZn ends, before relaxing and in one cell of its face, in Li, Zn at 0.9 Å, Zn at 1.8 Å, Li at 2.6 Å"], "other_endings": [], "bonding": "shortest distance across 2.35 Å (Li–S, the film's atom first); contacts within 1.17 times their covalent radii and 0.7 Å of both atoms' shortest: Li–S 6.2 per nm² at 2.35–2.57 Å, Li–Mg 5.0 per nm² at 2.94–3.08 Å", "structure": {"cell_A": [[-7.326, 0.0, 0.0], [-3.663, -10.989, 0.0], [0.0, 0.0, 44.8]], "symbols": "Mg S Mg S Mg S Mg S Mg S Mg S Mg S Mg S Mg S Mg S Mg S Mg S Mg S Mg S Mg S Mg S Mg S Mg S Mg S Mg S Mg S Mg S Mg S Mg S Mg S Mg S Mg S Mg S Mg S Mg S Mg S Mg S Mg S Mg S Mg S Mg S Mg S Mg S Mg S Mg S Mg S Mg S Li Zn Zn Li Li Zn Zn Li Li Zn Zn Li Li Zn Zn Li Li Zn Zn Li Li Zn Zn Li Li Zn Zn Li Li Zn Zn Li Li Zn Zn Li Li Zn Zn Li Li Zn Zn Li Li Zn Zn Li Li Zn Zn Li Li Zn Zn Li Li Zn Zn Li Li Zn Zn Li Li Zn Zn Li Li Zn Zn Li Li Zn Zn Li Li Zn Zn Li", "substrate_atoms": 84, "positions_from_the_learned_potential_A": [[-3.67, -3.66, 7.0], [-5.5, -5.5, 6.82], [-5.49, -5.5, 9.43], [-7.33, -3.67, 9.51], [-7.33, -7.33, 12.07], [-5.49, -5.49, 12.07], [-5.49, -5.49, 14.66], [-3.66, -7.33, 14.66], [-7.33, -7.33, 17.25], [-5.49, -5.49, 17.25], [-5.49, -5.49, 19.83], [-7.32, -7.32, 19.87], [-7.34, -7.31, 22.35], [-5.49, -5.47, 22.61], [-3.67, -0.0, 7.0], [-5.5, -1.84, 6.82], [-5.49, -1.83, 9.43], [-7.33, -0.0, 9.51], [-7.33, -3.66, 12.07], [-5.49, -1.83, 12.07], [-5.49, -1.83, 14.66], [-3.66, -3.66, 14.66], [-7.33, -3.66, 17.25], [-5.49, -1.83, 17.25], [-5.49, -1.84, 19.83], [-7.32, -3.66, 19.86], [-7.36, -3.67, 22.34], [-5.49, -1.88, 22.6], [-7.33, -3.66, 7.0], [-1.83, -5.5, 6.82], [-9.16, -5.5, 9.43], [-3.66, -3.67, 9.51], [-3.66, -7.33, 12.07], [-1.83, -5.49, 12.07], [-1.83, -5.49, 14.66], [-7.33, -7.33, 14.66], [-3.66, -7.33, 17.25], [-1.83, -5.49, 17.25], [-9.16, -5.49, 19.79], [-3.66, -7.33, 19.86], [-3.65, -7.31, 22.34], [-1.84, -5.49, 22.47], [-0.0, -0.0, 7.0], [-1.83, -1.84, 6.82], [-1.83, -1.83, 9.43], [-3.66, -0.0, 9.51], [-3.66, -3.66, 12.07], [-1.83, -1.83, 12.07], [-1.83, -1.83, 14.66], [-7.33, -3.66, 14.66], [-3.66, -3.66, 17.25], [-1.83, -1.83, 17.25], [-1.83, -1.82, 19.8], [-3.66, -3.66, 19.85], [-3.64, -3.66, 22.32], [-1.84, -1.81, 22.49], [-3.67, -7.33, 7.0], [-5.5, -9.16, 6.82], [-5.49, -9.16, 9.43], [-7.33, -7.33, 9.51], [-3.66, -0.0, 12.07], [-5.49, -9.16, 12.07], [-5.49, -9.16, 14.66], [-0.0, -0.0, 14.66], [-3.66, -0.0, 17.25], [-5.49, -9.16, 17.25], [-5.49, -9.15, 19.82], [-7.32, -10.99, 19.88], [-7.32, -10.98, 22.37], [-5.49, -9.11, 22.58], [-7.33, -7.33, 7.0], [-9.16, -9.16, 6.82], [-9.16, -9.16, 9.43], [-3.66, -7.33, 9.51], [0.0, 0.0, 12.07], [-9.16, -9.16, 12.07], [-9.16, -9.16, 14.66], [-7.33, -10.99, 14.66], [0.0, 0.0, 17.25], [-9.16, -9.16, 17.25], [-9.15, -9.17, 19.81], [-3.66, -10.99, 19.88], [-7.33, -0.0, 22.38], [-9.16, -9.18, 22.51], [-5.83, -3.4, 37.98], [-7.02, -5.6, 36.79], [-8.21, -3.4, 36.32], [-5.76, -3.4, 35.32], [-6.96, -5.59, 34.3], [-8.15, -3.39, 33.6], [-5.69, -3.4, 32.69], [-6.91, -5.59, 31.81], [-8.13, -3.4, 30.94], [-5.69, -3.4, 30.06], [-6.88, -5.6, 29.17], [-8.08, -3.39, 28.47], [-5.57, -3.4, 27.4], [-6.78, -5.6, 26.49], [-7.95, -3.43, 26.0], [-9.14, -5.56, 24.81], [-2.16, -5.6, 37.98], [-3.36, -7.79, 36.79], [-4.55, -5.6, 36.32], [-2.09, -5.59, 35.32], [-3.29, -7.79, 34.3], [-4.49, -5.59, 33.6], [-2.02, -5.59, 32.69], [-3.25, -7.79, 31.81], [-4.47, -5.59, 30.94], [-2.02, -5.59, 30.06], [-3.22, -7.78, 29.15], [-4.42, -5.59, 28.43], [-1.93, -5.6, 27.43], [-3.14, -7.8, 26.44], [-4.32, -5.61, 25.95], [-5.53, -7.96, 24.76], [-9.49, -9.99, 37.98], [-7.02, -1.2, 36.79], [-4.55, -9.99, 36.32], [-9.42, -9.99, 35.32], [-6.96, -1.2, 34.3], [-4.49, -9.99, 33.6], [-9.35, -9.99, 32.69], [-6.91, -1.2, 31.81], [-4.47, -9.99, 30.94], [-9.35, -9.99, 30.06], [-6.88, -1.19, 29.16], [-4.42, -9.97, 28.45], [-9.25, -9.99, 27.42], [-6.79, -1.22, 26.47], [-4.31, -10.05, 25.99], [-1.84, -1.38, 24.81], [-5.83, -7.79, 37.98], [-7.02, -9.99, 36.79], [-8.21, -7.79, 36.32], [-5.76, -7.79, 35.32], [-6.96, -9.99, 34.3], [-8.15, -7.79, 33.6], [-5.69, -7.79, 32.69], [-6.91, -9.99, 31.81], [-8.13, -7.79, 30.94], [-5.69, -7.79, 30.06], [-6.89, -10.0, 29.16], [-8.08, -7.8, 28.47], [-5.58, -7.8, 27.42], [-6.8, -9.98, 26.47], [-7.96, -7.76, 26.01], [-9.18, -9.78, 24.8], [-2.16, -1.2, 37.98], [-3.36, -3.4, 36.79], [-4.55, -1.2, 36.32], [-2.09, -1.2, 35.32], [-3.29, -3.4, 34.3], [-4.49, -1.2, 33.6], [-2.02, -1.2, 32.69], [-3.25, -3.4, 31.81], [-4.47, -1.2, 30.94], [-2.02, -1.2, 30.06], [-3.22, -3.4, 29.15], [-4.42, -1.22, 28.45], [-1.93, -1.2, 27.43], [-3.12, -3.4, 26.44], [-4.31, -1.16, 25.98], [-5.53, -3.29, 24.71]], "relaxed_positions_A": [[-3.67, -3.66, 7.0], [-5.5, -5.5, 6.82], [-5.49, -5.5, 9.43], [-7.33, -3.67, 9.51], [-7.33, -7.33, 12.07], [-5.49, -5.49, 12.07], [-5.49, -5.49, 14.66], [-3.66, -7.33, 14.66], [-7.33, -7.33, 17.25], [-5.49, -5.49, 17.25], [-5.5, -5.49, 19.9], [-7.32, -7.32, 19.86], [-7.36, -7.31, 22.42], [-5.48, -5.48, 22.55], [-3.67, -0.0, 7.0], [-5.5, -1.84, 6.82], [-5.49, -1.83, 9.43], [-7.33, -0.0, 9.51], [-7.33, -3.66, 12.07], [-5.49, -1.83, 12.07], [-5.49, -1.83, 14.66], [-3.66, -3.66, 14.66], [-7.33, -3.66, 17.25], [-5.49, -1.83, 17.25], [-5.5, -1.84, 19.89], [-7.33, -3.66, 19.87], [-7.38, -3.67, 22.45], [-5.48, -1.87, 22.54], [-7.33, -3.66, 7.0], [-1.83, -5.5, 6.82], [-9.16, -5.5, 9.43], [-3.66, -3.67, 9.51], [-3.66, -7.33, 12.07], [-1.83, -5.49, 12.07], [-1.83, -5.49, 14.66], [-7.33, -7.33, 14.66], [-3.66, -7.33, 17.25], [-1.83, -5.49, 17.25], [-9.15, -5.5, 19.82], [-3.66, -7.32, 19.84], [-3.64, -7.32, 22.38], [-1.85, -5.5, 22.4], [-0.0, -0.0, 7.0], [-1.83, -1.84, 6.82], [-1.83, -1.83, 9.43], [-3.66, -0.0, 9.51], [-3.66, -3.66, 12.07], [-1.83, -1.83, 12.07], [-1.83, -1.83, 14.66], [-7.33, -3.66, 14.66], [-3.66, -3.66, 17.25], [-1.83, -1.83, 17.25], [-1.82, -1.82, 19.83], [-3.66, -3.66, 19.83], [-3.63, -3.67, 22.35], [-1.85, -1.8, 22.43], [-3.67, -7.33, 7.0], [-5.5, -9.16, 6.82], [-5.49, -9.16, 9.43], [-7.33, -7.33, 9.51], [-3.66, 0.0, 12.07], [-5.49, -9.16, 12.07], [-5.49, -9.16, 14.66], [0.0, 0.0, 14.66], [-3.66, 0.0, 17.25], [-5.49, -9.16, 17.25], [-5.49, -9.14, 19.87], [-7.33, -10.99, 19.85], [-7.32, -10.98, 22.39], [-5.49, -9.12, 22.5], [-7.33, -7.33, 7.0], [-9.16, -9.16, 6.82], [-9.16, -9.16, 9.43], [-3.66, -7.33, 9.51], [0.0, 0.0, 12.07], [-9.16, -9.16, 12.07], [-9.16, -9.16, 14.66], [-7.33, -10.99, 14.66], [0.0, 0.0, 17.25], [-9.16, -9.16, 17.25], [-9.16, -9.17, 19.84], [-3.66, -10.99, 19.86], [-7.33, -0.0, 22.45], [-9.16, -9.18, 22.44], [-5.86, -3.37, 38.01], [-7.06, -5.57, 36.82], [-8.25, -3.37, 36.35], [-5.79, -3.37, 35.35], [-6.99, -5.56, 34.33], [-8.19, -3.36, 33.63], [-5.72, -3.37, 32.72], [-6.94, -5.56, 31.85], [-8.17, -3.37, 30.97], [-5.72, -3.37, 30.09], [-6.91, -5.57, 29.18], [-8.1, -3.37, 28.39], [-5.57, -3.39, 27.39], [-6.79, -5.59, 26.45], [-7.93, -3.45, 25.81], [-9.13, -5.57, 24.75], [-2.2, -5.57, 38.01], [-3.4, -7.76, 36.82], [-4.59, -5.57, 36.35], [-2.13, -5.56, 35.35], [-3.33, -7.76, 34.33], [-4.53, -5.56, 33.63], [-2.06, -5.56, 32.72], [-3.28, -7.76, 31.85], [-4.5, -5.56, 30.97], [-2.06, -5.56, 30.09], [-3.24, -7.77, 29.16], [-4.44, -5.58, 28.39], [-1.94, -5.58, 27.44], [-3.13, -7.81, 26.36], [-4.31, -5.63, 25.83], [-5.52, -8.01, 24.72], [-9.53, -9.96, 38.01], [-7.06, -1.17, 36.82], [-4.59, -9.96, 36.35], [-9.46, -9.96, 35.35], [-6.99, -1.17, 34.33], [-4.53, -9.96, 33.63], [-9.39, -9.96, 32.72], [-6.94, -1.17, 31.85], [-4.5, -9.96, 30.97], [-9.39, -9.96, 30.09], [-6.91, -1.17, 29.18], [-4.45, -9.95, 28.39], [-9.26, -9.97, 27.42], [-6.78, -1.23, 26.42], [-4.28, -10.1, 25.83], [-1.81, -1.38, 24.75], [-5.86, -7.76, 38.01], [-7.06, -9.96, 36.82], [-8.25, -7.76, 36.35], [-5.79, -7.76, 35.35], [-6.99, -9.96, 34.33], [-8.19, -7.76, 33.63], [-5.72, -7.76, 32.72], [-6.94, -9.96, 31.85], [-8.17, -7.76, 30.97], [-5.72, -7.76, 30.09], [-6.91, -9.98, 29.17], [-8.1, -7.79, 28.4], [-5.58, -7.79, 27.4], [-6.78, -9.97, 26.41], [-7.94, -7.74, 25.84], [-9.16, -9.79, 24.75], [-2.2, -1.17, 38.01], [-3.4, -3.37, 36.82], [-4.59, -1.17, 36.35], [-2.13, -1.17, 35.35], [-3.33, -3.37, 34.33], [-4.53, -1.17, 33.63], [-2.06, -1.17, 32.72], [-3.28, -3.37, 31.85], [-4.5, -1.17, 30.97], [-2.06, -1.17, 30.09], [-3.23, -3.39, 29.16], [-4.45, -1.2, 28.41], [-1.94, -1.21, 27.43], [-3.12, -3.4, 26.34], [-4.28, -1.15, 25.87], [-5.51, -3.27, 24.69]], "largest_force_eV_per_A": 0.075}, "run_times": ["structure search with the learned potential PET-MAD and D3 (164 atoms): 125 s on 16 vCPUs (AMD EPYC).", "r²SCAN+rVV10 potentials and edges of a bulk crystal in our DFT code (2 atoms): 3 s on 16 vCPUs (AMD EPYC).", "HSE06 band edges of a bulk crystal in our DFT code (2 atoms): 4 s on 16 vCPUs (AMD EPYC).", "r²SCAN+rVV10 relaxation of a slab in our DFT code, 3 runs (80 to 164 atoms): 52 to 687 s each on 16 vCPUs (AMD EPYC, Intel Xeon).", "r²SCAN+rVV10 single point of a slab in our DFT code, 3 runs (80 to 164 atoms): 94 to 722 s each on 16 vCPUs (Intel Xeon)."]}